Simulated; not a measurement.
{"reaction": "CrO2Cl2 + Si2H6 → CrO(SiH3O)(SiH3)Cl2", "what": "Addition in the gas: the Si–SiH3 bond of Si2H6 adds across Cr=O, with SiH3 going to Cr.", "about": "One reaction of two uncharged molecules in the gas. The first is a precursor for atomic layer or chemical vapour deposition, a fragment of one or the product of its earlier exchanges, and the other a co-reactant, etchant, by-product or radical that it may meet. Such reactions run where doses overlap, and are only analogues of those on a surface. The reaction was listed by rule, so the same pair may react faster in another way, and its molecules may never have been made. Each is taken as a monomer, though some, such as BH3 and many of Al's, dimerise. Formulas show which atoms are joined, and no multiple bonds.", "method": {"program": "PySCF 2.15.1, in Gaussian basis sets with density fitting. Elements beyond Kr have scalar-relativistic core potentials, and lighter ones no relativity.", "search": "The learned potential OrbMol-v2 searched each molecule's shapes, conformers and spins. It sought the path from random guesses with the bonds half made, and by drawing the free molecules together, and followed each saddle down on both sides. Isomers of one complex are taken to interconvert freely.", "structures": "The lowest few forms of each molecule and the lowest path's saddles were relaxed in ωB97X-D3(BJ), in def2-TZVP with def2-SVP on C and H. So were that path's intermediates, and the reactants' complex and the deepest one where the potential binds them by over 34 kJ/mol, in one whole spin. That functional also gave the harmonic vibrations (by finite differences), the dipoles, the Mayer bond orders and the Hirshfeld charges, whose free atoms are spherical, spin-restricted Hartree–Fock ones."}, "no_result": "No minimum was found in which CrO(SiH3O)(SiH3)Cl2 stays as it's written. In ωB97X-D3(BJ) its one start relaxed to a form in which a new O–Si bond has formed. So no path was sought.", "run_times": ["search over shapes, conformers and spins, with the learned potential OrbMol-v2, 3 runs (5 to 13 atoms): 16 to 32 s each on 4 vCPUs (AMD EPYC, Intel Xeon).", "ωB97X-D3(BJ) relaxations and vibrations, and single points in four functionals, in PySCF, 3 runs (5 to 13 atoms): 191 to 1,545 s each on 8 vCPUs (AMD EPYC, Intel Xeon).", "ωB97X-D3(BJ) relaxations and vibrations, and single points in four functionals, in PySCF (8 atoms): 60 s on 4 vCPUs (AMD EPYC)."]}